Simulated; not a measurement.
{"reaction": "SiH2Cl2 + HN(CH3)2 → SiHCl2N(CH3)2 + H2", "what": "Protolysis in the gas: the N(CH3)2 of HN(CH3)2 takes the place of H on Si, and that leaves with its H.", "about": "One reaction of two uncharged molecules in the gas. The first is a precursor for atomic layer or chemical vapour deposition, a fragment of one or the product of its earlier exchanges, and the other a co-reactant, etchant, by-product or radical that it may meet. Such reactions run where doses overlap, and are only analogues of those on a surface. The reaction was listed by rule, so the same pair may react faster in another way, and its molecules may never have been made. Each is taken as a monomer, though some, such as BH3 and many of Al's, dimerise. Formulas show which atoms are joined, and no multiple bonds.", "method": {"program": "PySCF 2.15.1, in Gaussian basis sets with density fitting. Elements beyond Kr have scalar-relativistic core potentials, and lighter ones no relativity.", "search": "The learned potential OrbMol-v2 searched each molecule's shapes, conformers and spins. It sought the path from random guesses with the bonds half made, and by drawing the free molecules together, and followed each saddle down on both sides. Isomers of one complex are taken to interconvert freely.", "structures": "The lowest few forms of each molecule and the lowest path's saddles were relaxed in ωB97X-D3(BJ), in def2-TZVP with def2-SVP on C and H. So were that path's intermediates, and the reactants' complex and the deepest one where the potential binds them by over 34 kJ/mol, in one whole spin. That functional also gave the harmonic vibrations (by finite differences), the dipoles, the Mayer bond orders and the Hirshfeld charges, whose free atoms are spherical, spin-restricted Hartree–Fock ones.", "energies": "Single points on those structures in def2-TZVPD, with no counterpoise correction. ωB97M-V is the main method, and each molecule has the spin that is lowest in it. Open shells are unrestricted, and so is a singlet saddle, pair's complex or molecule with a partly filled d shell, where ωB97X-D3(BJ) finds that lower. Those states were tested for stability only in that functional, from which the others start. The d⁰ molecules of Cr, Ru and Os were tested too, unless a doubt says otherwise, but are taken as open shells only where all four functionals prefer that by 8 kJ/mol or more, since exact exchange favours it. Other singlet molecules are restricted and untested. r²SCAN has no exact exchange, and usually puts barriers too low. Spin–orbit coupling is left out, but for the levels of free O, OH and halogen atoms, which are from separate first-order PBE0 runs in our DFT code.", "CCSD(T)": "On restricted Hartree–Fock orbitals with a frozen core, in def2-TZVPP, plus MP2's change on going to def2-QZVPP. It isn't extrapolated to a complete basis. Transition metals' outer s and p shells, and the d shells of Ga to Br and In to I, are correlated in these valence bases with no counterpoise correction, which overbinds their saddles and complexes (by up to 26 kJ/mol, or 39%, in a few tests in MP2).", "thermal_terms": "Ideal gases at 1 bar, of rigid rotors with unscaled harmonic vibrations, each in one conformer. The entropy of modes under about 100 cm⁻¹ is damped by Grimme's formula. All the methods share these terms.", "rates": "Transition-state theory from the free reactants over each saddle, with Eckart's tunnelling. That is in series with their meeting, as hard spheres 5 Å across, and with the products' parting, by detailed balance with such a meeting (or for a single product, with its falling apart at kT/h). They're forward rates, in the limit of high pressure, with any complex in a steady state. An error of 10 kJ/mol changes one eightfold at 300 °C. The shared entropies' error can be tenfold too, and isn't in the spread."}, "known_errors": ["Against measurements on small molecules, ωB97M-V missed three of our five marks. Its reaction enthalpies are off by 7 kJ/mol on average (8%) in 27 cases with no transition metal, which passed, and by 20 (24%) in 14 with one, which missed. Its 16 rates of abstraction are off threefold on average, which passed. Its 12 other rates are off twentyfold, and their changes between like cases by 106%, which missed. The worst are its only two of transition metals: Ti(NMe2)4 with NH3 is ten million times too slow, for no known reason, and Fe(CO)4 with H2, which changes spin, 20,000 times too fast. Its 20 activation energies are off by 7 kJ/mol (42%), which missed. In that order CCSD(T), which lacks that Ti case, is off by 6%, 16%, elevenfold, eightfold and 21%. Four more cases have no calculated rate. Nearly all the rates are of silanes and germanes, and none is of Mo, W, Ru, Rh or Ir, nor of an exchange between centres, a silylation, an addition to an oxo or a transfer of O.", "In 47 random cases with a rate, most of them small, a separate search from other random starts gave one over ten times higher in 1 (2%), by 300,000 times, and over ten times lower in 2.", "DFT refines only the potential's lowest saddle for a stage, unless that fails. "], "molecules": {"SiH2Cl2": {"spin": "singlet", "reacting_bonds": ["Si–H 1.47 Å, order 0.94"], "charges_e": ["Si +0.35"], "dipole_D": 1.23, "symmetry_number": 2}, "HN(CH3)2": {"spin": "singlet", "reacting_bonds": ["H–N 1.01 Å, order 0.98"], "dipole_D": 1.07, "symmetry_number": 1}, "SiHCl2N(CH3)2": {"spin": "singlet", "reacting_bonds": ["Si–N 1.69 Å, order 1.24"], "charges_e": ["Si +0.37"], "dipole_D": 2.58, "symmetry_number": 1}, "H2": {"spin": "singlet", "reacting_bonds": ["H–H 0.76 Å, order 1.00"], "dipole_D": 0.0, "symmetry_number": 2}}, "reaction_enthalpy_at_298_K_kJ_mol": {"ωB97M-V": -68.6, "PW6B95-D3(BJ)": -66.8, "PBE0-D3(BJ)": -64.4, "r²SCAN-D4": -70.6, "CCSD(T)": -68.3, "range": "6.2 kJ/mol, 9% of their mean size", "signs": "agree"}, "of_which_zero_point_kJ_mol": -19.7, "reaction_entropy_at_298_K_J_mol_K": -38.0, "ωB97M-V_reaction_free_energy_at_1_bar_kJ_mol": {"100 °C": -54.0, "200 °C": -50.1, "300 °C": -46.5, "400 °C": -43.0}, "paths": [{"whole_spin": "singlet", "tries": 128, "path": "The lowest found. A lower one may exist.", "stages": [{"saddle_between": "the reactants' complex and the products' complex, by descents on the potential, whose saddle is like this one", "imaginary_mode_cm-1": "1498i", "enthalpy_over_the_free_reactants_at_298_K_kJ_mol": {"ωB97M-V": 111.6, "PW6B95-D3(BJ)": 112.8, "PBE0-D3(BJ)": 98.9, "r²SCAN-D4": 96.4, "CCSD(T)": 118.8, "range": "22.4 kJ/mol, 21% of their mean size", "signs": "agree"}, "of_which_zero_point_kJ_mol": -7.0, "entropy_at_298_K_J_mol_K": -169.8, "parting": ["Si–H 1.86 Å, order 0.48", "H–N 1.27 Å, order 0.40"], "forming": ["Si–N 1.83 Å, order 0.80", "H–H 1.08 Å, order 0.46"], "other_bonds_between_the_two": ["Si–H 1.88 Å, order 0.20"], "charge_on_the_first_reactants_atoms_e": -0.18, "structure_Å": "Cl 0.00 0.00 0.00; Si 0.20 0.23 -2.02; H 1.71 -0.86 -1.91; H 1.12 1.23 -2.57; Cl -1.60 1.24 -2.47; C -0.02 -1.15 -4.38; H -0.80 -0.50 -4.80; H 0.97 -0.70 -4.59; H -0.06 -2.13 -4.88; N -0.18 -1.32 -2.94; H 0.96 -1.46 -2.39; C -1.38 -2.07 -2.55; H -1.35 -3.06 -3.02; H -2.29 -1.54 -2.88; H -1.41 -2.18 -1.46"}], "lowest_complexes_found": [{"what": "the reactants' complex", "enthalpy_over_the_free_reactants_at_298_K_kJ_mol": {"ωB97M-V": -37.6, "PW6B95-D3(BJ)": -34.8, "PBE0-D3(BJ)": -39.2, "r²SCAN-D4": -36.7, "range": "4.4 kJ/mol, 12% of their mean size", "signs": "agree"}, "entropy_at_298_K_J_mol_K": -159.9, "parting": ["Si–H 1.48 Å, order 0.94", "H–N 1.02 Å, order 0.95"], "forming": ["Si–N 2.20 Å, order 0.41", "H–H 2.65 Å, order 0.00"], "charge_on_the_first_reactants_atoms_e": -0.26}]}], "rates": {"°C": [100, 200, 300, 400], "log10_rate_constant_cm3_per_molecule_and_s": {"ωB97M-V": [-30.1, -27.0, -24.9, -23.3], "PW6B95-D3(BJ)": [-30.3, -27.2, -25.0, -23.4], "PBE0-D3(BJ)": [-28.4, -25.6, -23.7, -22.3], "r²SCAN-D4": [-28.0, -25.3, -23.5, -22.1], "CCSD(T)": [-31.1, -27.8, -25.5, -23.9], "range": [3.1, 2.5, 2.0, 1.8]}, "ωB97M-V_log10_chance_per_collision": [-20.7, -17.7, -15.6, -14.0], "ωB97M-V_limited_at_300_°C_by": "a saddle", "ωB97M-V_tunnelling_factor_at_the_highest_saddle": [6.8, 2.8, 1.9, 1.6]}, "run_times": ["search over shapes, conformers and spins, with the learned potential OrbMol-v2, 4 runs (2 to 13 atoms): 12 to 41 s each on 4 vCPUs (AMD EPYC, Intel Xeon).", "ωB97X-D3(BJ) relaxations and vibrations, and single points in four functionals, in PySCF, 3 runs (2 to 10 atoms): 8 to 95 s each on 4 vCPUs (AMD EPYC).", "ωB97X-D3(BJ) relaxations and vibrations, and single points in four functionals, in PySCF (13 atoms): 330 s on 8 vCPUs (AMD EPYC).", "search for a reaction's path, with the learned potential OrbMol-v2, 2 runs (15 atoms): 336 to 415 s each on 16 vCPUs (AMD EPYC).", "ωB97X-D3(BJ) saddle search and vibrations, and single points in four functionals, in PySCF (15 atoms): 889 s on 8 vCPUs (AMD EPYC).", "ωB97X-D3(BJ) relaxation of a complex, its vibrations, and single points in four functionals, in PySCF (15 atoms): 1,116 s on 8 vCPUs (AMD EPYC).", "CCSD(T) in a triple-zeta basis, and MP2 in that and a quadruple-zeta one, in PySCF, 2 runs (13 to 15 atoms): 869 to 1,262 s each on 16 vCPUs (AMD EPYC, Intel Xeon).", "CCSD(T) in a triple-zeta basis, and MP2 in that and a quadruple-zeta one, in PySCF, 3 runs (2 to 10 atoms): 4 to 91 s each on 4 vCPUs (AMD EPYC)."]}